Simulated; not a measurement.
{"series": "Adsorption of acetone on H-ended (100) faces", "what_changes": "the semiconductor", "about": "These values are gathered from the members' own records, and the series may have further members that aren't given here. A pair of members is compared in the methods that have both. The methods disagree on it if two put it in opposite orders, each by more than any stated margin, and it's otherwise too close to tell if one is within that margin. Signs are counted likewise. A percentage is null where the mean size is within the margin. Agreement between methods doesn't show that they're right.", "quantities": [{"quantity": "adsorption energy, in eV", "methods_and_checks": ["Plane-wave PAW DFT, with one adsorbate in a periodic slab's cell. A learned potential proposed the poses, r²SCAN+rVV10 relaxed the best, and the other functionals took its lowest structure, which they relaxed again on metals and left as it was elsewhere, so another form may be lower in them. Each value is for the lowest structure found in which the adsorbate stays whole, counted from the clean slab and the free adsorbate, and is negative for binding. A member that reacted in every start, or in effect in its lowest structure, is missing. Reactions weren't searched for and no barrier was calculated, so a member with no remark on a lower product may be only metastable too. Members can also differ in their cell, as each one's coverage shows, and unlike surfaces in their slab's thickness and in how fully they're ended."], "members": [{"member": "diamond(100)-(2×1), with one H on each dimer atom", "note": "1.0 per nm²; no bond to the surface; its class is unchecked against measurements", "r²SCAN+rVV10": -0.34, "rev-vdW-DF2": -0.29, "RPBE-D3": -0.31, "HSE06-D3": -0.33, "ωB97M-V": -0.39}, {"member": "Si(100)-(2×1), with one H on each dimer atom", "note": "0.8 per nm²; no bond to the surface; the search also met a lower product of a reaction, at -1.71 eV in r²SCAN+rVV10; its class is unchecked against measurements", "r²SCAN+rVV10": -0.36, "rev-vdW-DF2": -0.33, "RPBE-D3": -0.27, "HSE06-D3": -0.38, "ωB97M-V": -0.45}, {"member": "Si₀.₅Ge₀.₅(100)-(2×1), with one H on each dimer atom", "note": "0.8 per nm²; no bond to the surface; the search also met a lower product of a reaction, at -1.78 eV in r²SCAN+rVV10; its class is unchecked against measurements", "r²SCAN+rVV10": -0.37, "rev-vdW-DF2": -0.33, "RPBE-D3": -0.3, "HSE06-D3": -0.39, "ωB97M-V": -0.45}], "agreement": {"margin": 0.05, "all methods": {"on_each_member's_sign": {"agree": 3, "disagree": 0}, "on_each_pair's_order": {"agree": 0, "disagree": 0, "too_close_to_tell": 3}}, "rev-vdW-DF2 against r²SCAN+rVV10": {"on_each_member's_sign": {"agree": 3, "disagree": 0}, "on_each_pair's_order": {"agree": 0, "disagree": 0, "too_close_to_tell": 3}, "mean_difference": 0.04, "mean_absolute_difference_as_percent_of_the_mean_size": 11.2, "mean_absolute_difference_in_changes_between_members_as_percent_of_their_mean_size": null}, "RPBE-D3 against r²SCAN+rVV10": {"on_each_member's_sign": {"agree": 3, "disagree": 0}, "on_each_pair's_order": {"agree": 0, "disagree": 0, "too_close_to_tell": 3}, "mean_difference": 0.0633, "mean_absolute_difference_as_percent_of_the_mean_size": 17.8, "mean_absolute_difference_in_changes_between_members_as_percent_of_their_mean_size": null}, "HSE06-D3 against r²SCAN+rVV10": {"on_each_member's_sign": {"agree": 3, "disagree": 0}, "on_each_pair's_order": {"agree": 0, "disagree": 0, "too_close_to_tell": 3}, "mean_difference": -0.01, "mean_absolute_difference_as_percent_of_the_mean_size": 4.7, "mean_absolute_difference_in_changes_between_members_as_percent_of_their_mean_size": null}, "ωB97M-V against r²SCAN+rVV10": {"on_each_member's_sign": {"agree": 3, "disagree": 0}, "on_each_pair's_order": {"agree": 0, "disagree": 0, "too_close_to_tell": 3}, "mean_difference": -0.0733, "mean_absolute_difference_as_percent_of_the_mean_size": 20.6, "mean_absolute_difference_in_changes_between_members_as_percent_of_their_mean_size": null}}}]}